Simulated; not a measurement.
{"series": "Adsorption of light diatomic gases on fluorinated anatase TiO₂(101), with 5.2 terminal F and 5.2 bridging F per nm²", "what_changes": "the molecule", "about": "These values are gathered from the members' own records, and the series may have further members that aren't given here. A pair of members is compared in the methods that have both. The methods disagree on it if two put it in opposite orders, each by more than any stated margin, and it's otherwise too close to tell if one is within that margin. Signs are counted likewise. A percentage is null where the mean size is within the margin. Agreement between methods doesn't show that they're right.", "quantities": [{"quantity": "adsorption energy, in eV", "methods_and_checks": ["Plane-wave PAW DFT, with one adsorbate in a periodic slab's cell. A learned potential proposed the poses, r²SCAN+rVV10 relaxed the best, and the other functionals took its lowest structure, which they relaxed again on metals and left as it was elsewhere, so another form may be lower in them. Each value is for the lowest structure found in which the adsorbate stays whole, counted from the clean slab and the free adsorbate, and is negative for binding. A member that reacted in every start, or in effect in its lowest structure, is missing. Reactions weren't searched for and no barrier was calculated, so a member with no remark on a lower product may be only metastable too. Members can also differ in their cell, as each one's coverage shows, and unlike surfaces in their slab's thickness and in how fully they're ended."], "members": [{"member": "H2", "note": "0.9 per nm²; no bond to the surface; its class is unchecked against measurements", "r²SCAN+rVV10": -0.06, "rev-vdW-DF2": -0.06, "RPBE-D3": -0.08, "HSE06-D3": -0.09, "ωB97M-V": -0.07}, {"member": "N2", "note": "0.9 per nm²; no bond to the surface; its class is unchecked against measurements", "r²SCAN+rVV10": -0.13, "rev-vdW-DF2": -0.1, "RPBE-D3": -0.13, "HSE06-D3": -0.15, "ωB97M-V": -0.14}, {"member": "CO", "note": "0.9 per nm²; no bond to the surface; its class is unchecked against measurements", "r²SCAN+rVV10": -0.15, "rev-vdW-DF2": -0.11, "RPBE-D3": -0.14, "HSE06-D3": -0.18, "ωB97M-V": -0.15}, {"member": "NO", "note": "0.9 per nm²; no bond to the surface; its class is unchecked against measurements; its own record has a doubt", "r²SCAN+rVV10": -0.4, "rev-vdW-DF2": -0.47, "RPBE-D3": -0.42, "HSE06-D3": -0.15}, {"member": "O2", "note": "0.9 per nm²; no bond to the surface; its class is unchecked against measurements", "r²SCAN+rVV10": -0.15, "rev-vdW-DF2": -0.09, "RPBE-D3": -0.09, "HSE06-D3": -0.11, "ωB97M-V": -0.13}], "agreement": {"margin": 0.05, "all methods": {"on_each_member's_sign": {"agree": 5, "disagree": 0}, "on_each_pair's_order": {"agree": 1, "disagree": 0, "too_close_to_tell": 9}}, "rev-vdW-DF2 against r²SCAN+rVV10": {"on_each_member's_sign": {"agree": 5, "disagree": 0}, "on_each_pair's_order": {"agree": 4, "disagree": 0, "too_close_to_tell": 6}, "mean_difference": 0.012, "mean_absolute_difference_as_percent_of_the_mean_size": 22.5, "mean_absolute_difference_in_changes_between_members_as_percent_of_their_mean_size": 42.9}, "RPBE-D3 against r²SCAN+rVV10": {"on_each_member's_sign": {"agree": 5, "disagree": 0}, "on_each_pair's_order": {"agree": 5, "disagree": 0, "too_close_to_tell": 5}, "mean_difference": 0.006, "mean_absolute_difference_as_percent_of_the_mean_size": 12.4, "mean_absolute_difference_in_changes_between_members_as_percent_of_their_mean_size": 27.1}, "HSE06-D3 against r²SCAN+rVV10": {"on_each_member's_sign": {"agree": 5, "disagree": 0}, "on_each_pair's_order": {"agree": 3, "disagree": 0, "too_close_to_tell": 7}, "mean_difference": 0.042, "mean_absolute_difference_as_percent_of_the_mean_size": 41.6, "mean_absolute_difference_in_changes_between_members_as_percent_of_their_mean_size": 90.0}, "ωB97M-V against r²SCAN+rVV10": {"on_each_member's_sign": {"agree": 4, "disagree": 0}, "on_each_pair's_order": {"agree": 3, "disagree": 0, "too_close_to_tell": 3}, "mean_difference": 0.0, "mean_absolute_difference_as_percent_of_the_mean_size": 8.2, "mean_absolute_difference_in_changes_between_members_as_percent_of_their_mean_size": null}}}]}